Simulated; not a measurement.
{"formula": "V12NiGe3", "space_group": "Pmmm", "property": "orbital make-up of the electronic states", "method": {"name": "r²SCAN, with Löwdin's projections of the states", "program": "our DFT code", "known_error": "In our tests on 61 crystals, our DFT code and VASP agreed within 0.05 eV on a centre and 1 point on a share nine times in ten, but another choice of orbitals often changes a share by 10 to 60% of itself, and typically moves a centre by 0.1 eV, or by 0.3 for an early metal's d and 0.7 for a metal's p."}, "notes": ["Our DFT code projects the states on free atoms' orbitals, made orthogonal by Löwdin's method, and our own script averages over energy, so counts and shares are approximate.", "A shell's centre is the mean energy of the middle 80% of its filled states, over all its element's atoms, and its marks are the means around their 10% and 90% points. Its count includes its share of the bonds, so a formally empty shell has one too.", "Energies are from the Fermi level, and states are counted down to −12 eV, or −17 for V 3d, Ge 4s and Ge 4p. A shell may have gaps between its marks, so its centre is a mean and needn't be a level. Weight in a distant band can pull a mark far out, and the centre too.", "Densities of states are of both spins, and are converged to about 5%, except beside narrow peaks and in dips. Those at the Fermi level are averaged over about 0.1 eV, so beside a steep edge they take in its tail.", "The rest of the states lies in shells that aren't named, such as most elements' outer s, or in no orbital, as between the atoms. Most metals' empty p shells aren't projected on, so their neighbours' counts and shares take in part of that weight."], "caution": "The crystal's structure or ground state is in some doubt; see the notes after the results.", "values": {"filled_shells": {"V 3d": {"electrons_per_atom": 4.0, "centre_eV": -1.64, "lower_mark_eV": -3.8, "upper_mark_eV": -0.3}, "Ni 3d": {"electrons_per_atom": 8.7, "centre_eV": -2.69, "lower_mark_eV": -3.5, "upper_mark_eV": -1.3}, "Ge 4s": {"electrons_per_atom": 1.3, "centre_eV": -9.75, "lower_mark_eV": -10.4, "upper_mark_eV": -6.9}, "Ge 4p": {"electrons_per_atom": 3.3, "centre_eV": -3.75, "lower_mark_eV": -5.4, "upper_mark_eV": -1.6}}, "states_at_the_fermi_level_per_eV_per_atom": 1.14, "mean_states_per_eV_per_atom_in_ranges_from_the_fermi_level": {"−1.5 to 0 eV": 1.14, "−0.3 to 0 eV": 1.21, "0 to 0.3 eV": 0.98, "0 to 1.5 eV": 0.77}, "shares_at_the_fermi_level_percent": {"V 3d": 84, "Ni 3d": 4, "Ge 4p": 3, "the rest": 9}, "states_at_the_fermi_level_per_eV_per_atom_of_its_element": {"V 3d": 1.28, "Ni 3d": 0.65, "Ge 4s": 0.016, "Ge 4p": 0.18}}, "structure": {"cell": {"a": 4.715, "b": 4.718, "c": 9.426}, "sites": [["V", "2m", 0, 0.2557, 0], ["V", "2n", 0, 0.247, 0.5], ["V", "2s", 0.5, 0, 0.1171], ["V", "2s", 0.5, 0, 0.3693], ["V", "4x", 0.2514, 0.5, 0.2467], ["Ni", "1f", 0.5, 0.5, 0], ["Ge", "1h", 0.5, 0.5, 0.5], ["Ge", "2q", 0, 0, 0.2507]], "relaxed_in": "r²SCAN", "starting_structure": "a guess, made by putting other elements into another crystal's structure, and relaxing or resizing it with learned potentials"}, "ground_state": {"method": "r²SCAN", "program": "our DFT code", "energy_above_hull_meV_per_atom": 15, "magnetic_order": "antiferromagnetic", "kind_of_order_is_decided_in_this_method": false}, "notes_on_the_results": {"notes": ["Within 1.5 eV of the Fermi level the density of states, per eV and atom and averaged over about 0.1 eV, is highest (1.40) at the lower end of that range. Within 1.5 eV of the Fermi level it is lowest (0.48) at +0.65 eV.", "The remaining notes are on the crystal's structure and ground state.", "The magnetic order is undecided, since the lowest states are too close to rank with confidence. DFT often gives a metal weak moments that the real one lacks, so this one's may not be real."]}, "run_times": {"this_property": ["Our DFT code, r²SCAN single point with density of states (32 atoms, 192 k-points, 784-point k-mesh for the density of states, spin-polarised): 5.3 min on 16 vCPUs (AMD EPYC)."]}}